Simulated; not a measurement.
{"series": "Wet etching by H₂F₃⁻, with 3 further water molecules: Si–OSiH₃, with OH or OSiH₃ on the centre", "what_changes": "the number of OSiH₃ groups on the centre", "about": "These values are gathered from the members' own records, and the series may have further members that aren't given here. A pair of members is compared in the methods that have both. The methods disagree on it if two put it in opposite orders, each by more than any stated margin, and it's otherwise too close to tell if one is within that margin. Signs are counted likewise. A percentage is null where the mean size is within the margin. Agreement between methods doesn't show that they're right.", "quantities": [{"quantity": "the free-energy barrier at 25 °C, in kJ/mol, as the largest rise from the separate reactants, their complex or an intermediate", "methods_and_checks": ["Each cluster is a free molecule, whose name gives the bond that breaks after a dash, or as atoms 1 and 2 of its SMILES, and one step's rate isn't a film's etch rate. The functionals' values are def2-TZVPD single points by PySCF 2.15.1, in SMD water unless another continuum is named, on B3LYP-D4's structures, which a learned potential proposed, and with B3LYP-D4's vibrations. Any CCSD(T) is Psi4 1.11's DLPNO, with MP2's correction to the basis limit and ωB97M-V's solvation. The separate reactants are the cluster alone, and the etchant with its waters, each at 1 mol/L but for water, which is pure. Every method's barrier is along the path whose top is the lowest found by ωB97M-V, though it may start from a minimum beside that path, and every method's highest free energy is on that same path, which needn't be the lowest by the other methods. These calculations missed their check against measurements. ωB97M-V's barriers are 13 kJ/mol (17%) off on average for molecules in water, and order 49 of 53 clearly different pairs rightly, but its differences are about as far off as the measured ones are large. Against films' etch rates it's 27 kJ/mol (30%) off for Si, Ge and their compounds, and 44 (54%) too low for metals' oxides. It orders only 24 of 35 clear pairs of films rightly, and wrongly makes nitride faster than silica in dilute HF, and Ge slower than Si in H₂O₂."], "members": [{"member": "Si(OH)₃–OSiH₃", "note": "Associative.", "ωB97M-V": 45.7, "PBE0-D3(BJ)": 54.1, "LC-ωPBE-D3(BJ)": 55.8, "ωB97M-V in C-PCM": 48.2}, {"member": "Si(OSiH₃)(OH)₂–OSiH₃", "note": "Associative.", "ωB97M-V": 48.3, "PBE0-D3(BJ)": 57.6, "r²SCAN-D4": 41.5, "LC-ωPBE-D3(BJ)": 61.2, "ωB97M-V in C-PCM": 57.5}, {"member": "Si(OSiH₃)₂(OH)–OSiH₃", "note": "Associative.", "ωB97M-V": 43.9, "PBE0-D3(BJ)": 56.2, "r²SCAN-D4": 39.9, "LC-ωPBE-D3(BJ)": 55.6, "ωB97M-V in C-PCM": 53.2}, {"member": "Si(OSiH₃)₃–OSiH₃", "note": "Associative.", "ωB97M-V": 51.3, "PBE0-D3(BJ)": 61.8, "r²SCAN-D4": 51.7, "LC-ωPBE-D3(BJ)": 62.0, "ωB97M-V in C-PCM": 63.9}]}, {"quantity": "the path's highest free energy above the separate reactants at 25 °C, in kJ/mol", "methods_and_checks": ["Each cluster is a free molecule, whose name gives the bond that breaks after a dash, or as atoms 1 and 2 of its SMILES, and one step's rate isn't a film's etch rate. The functionals' values are def2-TZVPD single points by PySCF 2.15.1, in SMD water unless another continuum is named, on B3LYP-D4's structures, which a learned potential proposed, and with B3LYP-D4's vibrations. Any CCSD(T) is Psi4 1.11's DLPNO, with MP2's correction to the basis limit and ωB97M-V's solvation. The separate reactants are the cluster alone, and the etchant with its waters, each at 1 mol/L but for water, which is pure. Every method's barrier is along the path whose top is the lowest found by ωB97M-V, though it may start from a minimum beside that path, and every method's highest free energy is on that same path, which needn't be the lowest by the other methods. These calculations missed their check against measurements. ωB97M-V's barriers are 13 kJ/mol (17%) off on average for molecules in water, and order 49 of 53 clearly different pairs rightly, but its differences are about as far off as the measured ones are large. Against films' etch rates it's 27 kJ/mol (30%) off for Si, Ge and their compounds, and 44 (54%) too low for metals' oxides. It orders only 24 of 35 clear pairs of films rightly, and wrongly makes nitride faster than silica in dilute HF, and Ge slower than Si in H₂O₂."], "members": [{"member": "Si(OH)₃–OSiH₃", "ωB97M-V": 45.7, "PBE0-D3(BJ)": 54.1, "LC-ωPBE-D3(BJ)": 55.8, "ωB97M-V in C-PCM": 48.2}, {"member": "Si(OSiH₃)(OH)₂–OSiH₃", "ωB97M-V": 48.3, "PBE0-D3(BJ)": 57.6, "r²SCAN-D4": 41.5, "LC-ωPBE-D3(BJ)": 61.2, "ωB97M-V in C-PCM": 57.5}, {"member": "Si(OSiH₃)₂(OH)–OSiH₃", "ωB97M-V": 43.9, "PBE0-D3(BJ)": 56.2, "r²SCAN-D4": 39.9, "LC-ωPBE-D3(BJ)": 55.6, "ωB97M-V in C-PCM": 53.2}, {"member": "Si(OSiH₃)₃–OSiH₃", "ωB97M-V": 51.3, "PBE0-D3(BJ)": 61.8, "r²SCAN-D4": 51.7, "LC-ωPBE-D3(BJ)": 62.0, "ωB97M-V in C-PCM": 63.9}]}]}